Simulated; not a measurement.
{"series": "Adsorption of the methylaluminium chlorides on hydroxylated monoclinic HfO₂(-111), with 2.3 terminal OH, 2.3 bridging OH and 2.3 H₂O per nm², beyond DFT", "what_changes": "the number of Cl", "about": "These values are gathered from the members' own records, and the series may have further members that aren't given here. A pair of members is compared in the methods that have both. The methods disagree on it if two put it in opposite orders, each by more than any stated margin, and it's otherwise too close to tell if one is within that margin. Signs are counted likewise. A percentage is null where the mean size is within the margin. Agreement between methods doesn't show that they're right.", "quantities": [{"quantity": "adsorption energy, in eV", "methods_and_checks": ["Plane-wave PAW DFT, with one adsorbate in a periodic slab's cell. A learned potential proposed the poses, r²SCAN+rVV10 relaxed the best, and the other functionals took its lowest structure, which they relaxed again on metals and left as it was elsewhere, so another form may be lower in them. Each value is for the lowest structure found in which the adsorbate stays whole, counted from the clean slab and the free adsorbate, and is negative for binding. A member that reacted in every start, or in effect in its lowest structure, is missing. Reactions weren't searched for and no barrier was calculated, so a member with no remark on a lower product may be only metastable too. Members can also differ in their cell, as each one's coverage shows, and unlike surfaces in their slab's thickness and in how fully they're ended. The methods beyond DFT are single points on r²SCAN+rVV10's structures. The RPA takes the whole slab and PBEsol's orbitals, and rSE adds renormalised single excitations. A CCSD(T)-corrected value is RPA+rSE's on the slab, or failing that r²SCAN+rVV10's, plus CCSD(T)'s difference from it on a capped cluster."], "members": [{"member": "AlMe3", "note": "0.8 per nm²; Al bonded to the surface's O at 1.89 Å, with 1 O–H bond of the slab opened; counted from the monomer, though its vapour can be largely dimers; in r²SCAN+rVV10 its class is unchecked against measurements; in RPA+rSE its class is unchecked against measurements", "RPA+rSE": -1.54, "RPA": -1.35, "r²SCAN+rVV10": -1.65, "rev-vdW-DF2": -1.32, "RPBE-D3": -1.28, "HSE06-D3": -1.68, "ωB97M-V": -1.63}, {"member": "AlMe2Cl", "note": "0.8 per nm²; Al bonded to the surface's O at 1.84 Å, with 1 O–H bond of the slab opened; counted from the monomer, though its vapour can be largely dimers; in r²SCAN+rVV10 its class is unchecked against measurements; in RPA+rSE its class is unchecked against measurements", "RPA+rSE": -2.13, "RPA": -2.0, "r²SCAN+rVV10": -2.26, "rev-vdW-DF2": -1.91, "RPBE-D3": -1.79, "HSE06-D3": -2.33, "ωB97M-V": -2.27}, {"member": "AlCl3", "note": "0.8 per nm²; Cl bonded to the surface's Hf at 2.69 Å, hydrogen-bonded, with 1 Hf–O bond of the slab opened, in effect a displacement, in which a water molecule of the slab has moved to another metal atom; counted from the monomer, though its vapour can be largely dimers; in r²SCAN+rVV10 its class is unchecked against measurements; its own record has a doubt; in RPA+rSE its class is unchecked against measurements", "RPA+rSE": -3.19, "RPA": -3.12, "r²SCAN+rVV10": -3.46, "rev-vdW-DF2": -2.94, "RPBE-D3": -2.59, "HSE06-D3": -3.66, "ωB97M-V": -3.45}], "agreement": {"margin": 0.05, "all methods": {"on_each_member's_sign": {"agree": 3, "disagree": 0}, "on_each_pair's_order": {"agree": 3, "disagree": 0}}, "RPA against RPA+rSE": {"on_each_member's_sign": {"agree": 3, "disagree": 0}, "on_each_pair's_order": {"agree": 3, "disagree": 0}, "mean_difference": 0.13, "mean_absolute_difference_as_percent_of_the_mean_size": 5.7, "mean_absolute_difference_in_changes_between_members_as_percent_of_their_mean_size": 7.3}, "r²SCAN+rVV10 against RPA+rSE": {"on_each_member's_sign": {"agree": 3, "disagree": 0}, "on_each_pair's_order": {"agree": 3, "disagree": 0}, "mean_difference": -0.17, "mean_absolute_difference_as_percent_of_the_mean_size": 7.4, "mean_absolute_difference_in_changes_between_members_as_percent_of_their_mean_size": 9.7}, "rev-vdW-DF2 against RPA+rSE": {"on_each_member's_sign": {"agree": 3, "disagree": 0}, "on_each_pair's_order": {"agree": 3, "disagree": 0}, "mean_difference": 0.23, "mean_absolute_difference_as_percent_of_the_mean_size": 10.1, "mean_absolute_difference_in_changes_between_members_as_percent_of_their_mean_size": 1.8}, "RPBE-D3 against RPA+rSE": {"on_each_member's_sign": {"agree": 3, "disagree": 0}, "on_each_pair's_order": {"agree": 3, "disagree": 0}, "mean_difference": 0.4, "mean_absolute_difference_as_percent_of_the_mean_size": 17.5, "mean_absolute_difference_in_changes_between_members_as_percent_of_their_mean_size": 20.6}, "HSE06-D3 against RPA+rSE": {"on_each_member's_sign": {"agree": 3, "disagree": 0}, "on_each_pair's_order": {"agree": 3, "disagree": 0}, "mean_difference": -0.27, "mean_absolute_difference_as_percent_of_the_mean_size": 11.8, "mean_absolute_difference_in_changes_between_members_as_percent_of_their_mean_size": 20.0}, "ωB97M-V against RPA+rSE": {"on_each_member's_sign": {"agree": 3, "disagree": 0}, "on_each_pair's_order": {"agree": 3, "disagree": 0}, "mean_difference": -0.163, "mean_absolute_difference_as_percent_of_the_mean_size": 7.1, "mean_absolute_difference_in_changes_between_members_as_percent_of_their_mean_size": 10.3}}}]}